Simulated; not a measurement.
{"series": "Ordered monolayers: R–PO(OH)₂ → RPO₃H* + ½ H₂; bare Cu(100); 4.51 molecules per nm²", "what_changes": "the tail", "about": "These values are gathered from the members' own records, and the series may have further members that aren't given here. A pair of members is compared in the methods that have both. The methods disagree on it if two put it in opposite orders, each by more than any stated margin, and it's otherwise too close to tell if one is within that margin. Signs are counted likewise. A percentage is null where the mean size is within the margin. Agreement between methods doesn't show that they're right.", "quantities": [{"quantity": "the energy of the equation, per molecule, in eV", "methods_and_checks": ["Plane-wave PAW DFT in VASP 6.6.1, at 0 K with no vibrations. rev-vdW-DF2 relaxed the structures, and r²SCAN+rVV10, optB88-vdW and BEEF-vdW are single points on those. These calculations missed our marks against measured monolayers, as their changes of work function are off by 69 to 87%, mostly too negative, and their energies are unchecked. A second, harder search of 55 random layers found a packing over 0.1 eV lower for 3 of them, by up to 0.3 eV (16%). It moved their changes of work function, which depend strongly on the packing, by about 0.14 eV (12%) on average, and by up to 1.6 eV."], "members": [{"member": "R = ethyl", "rev-vdW-DF2": -1.82, "r²SCAN+rVV10": -2.15, "optB88-vdW": -2.03, "BEEF-vdW": -1.33}, {"member": "R = butyl", "rev-vdW-DF2": -1.98, "r²SCAN+rVV10": -2.32, "optB88-vdW": -2.25, "BEEF-vdW": -1.47}, {"member": "R = phenyl", "rev-vdW-DF2": -1.97, "r²SCAN+rVV10": -2.34, "optB88-vdW": -2.24, "BEEF-vdW": -1.41}, {"member": "R = octyl", "rev-vdW-DF2": -2.33, "r²SCAN+rVV10": -2.67, "optB88-vdW": -2.75, "BEEF-vdW": -1.75}, {"member": "R = 11-aminoundecyl", "rev-vdW-DF2": -2.68, "r²SCAN+rVV10": -3.04, "optB88-vdW": -3.23, "BEEF-vdW": -2.01}, {"member": "R = undec-10-enyl", "rev-vdW-DF2": -2.53, "r²SCAN+rVV10": -2.88, "optB88-vdW": -3.03, "BEEF-vdW": -1.93}, {"member": "R = undecyl", "rev-vdW-DF2": -2.59, "r²SCAN+rVV10": -2.93, "optB88-vdW": -3.11, "BEEF-vdW": -1.96}, {"member": "R = 12,12,12-trifluorododecyl", "rev-vdW-DF2": -2.63, "r²SCAN+rVV10": -3.01, "optB88-vdW": -3.22, "BEEF-vdW": -2.01}, {"member": "R = biphenyl-4-yl", "rev-vdW-DF2": -2.31, "r²SCAN+rVV10": -2.69, "optB88-vdW": -2.71, "BEEF-vdW": -1.66}, {"member": "R = dodecyl", "rev-vdW-DF2": -2.68, "r²SCAN+rVV10": -3.02, "optB88-vdW": -3.23, "BEEF-vdW": -2.03}, {"member": "R = octadecyl", "rev-vdW-DF2": -3.2, "r²SCAN+rVV10": -3.55, "optB88-vdW": -3.99, "BEEF-vdW": -2.43}], "agreement": {"margin": 0.1, "all methods": {"on_each_member's_sign": {"agree": 11, "disagree": 0}, "on_each_pair's_order": {"agree": 42, "disagree": 0, "too_close_to_tell": 13}}, "r²SCAN+rVV10 against rev-vdW-DF2": {"on_each_member's_sign": {"agree": 11, "disagree": 0}, "on_each_pair's_order": {"agree": 45, "disagree": 0, "too_close_to_tell": 10}, "mean_difference": -0.353, "mean_absolute_difference_as_percent_of_the_mean_size": 14.5, "mean_absolute_difference_in_changes_between_members_as_percent_of_their_mean_size": 4.3}, "optB88-vdW against rev-vdW-DF2": {"on_each_member's_sign": {"agree": 11, "disagree": 0}, "on_each_pair's_order": {"agree": 45, "disagree": 0, "too_close_to_tell": 10}, "mean_difference": -0.461, "mean_absolute_difference_as_percent_of_the_mean_size": 19.0, "mean_absolute_difference_in_changes_between_members_as_percent_of_their_mean_size": 42.5}, "BEEF-vdW against rev-vdW-DF2": {"on_each_member's_sign": {"agree": 11, "disagree": 0}, "on_each_pair's_order": {"agree": 42, "disagree": 0, "too_close_to_tell": 13}, "mean_difference": 0.612, "mean_absolute_difference_as_percent_of_the_mean_size": 25.2, "mean_absolute_difference_in_changes_between_members_as_percent_of_their_mean_size": 19.5}}}, {"quantity": "the change of work function, in eV", "methods_and_checks": ["Plane-wave PAW DFT in VASP 6.6.1, at 0 K with no vibrations. rev-vdW-DF2 relaxed the structures, and r²SCAN+rVV10, optB88-vdW and BEEF-vdW are single points on those. These calculations missed our marks against measured monolayers, as their changes of work function are off by 69 to 87%, mostly too negative, and their energies are unchecked. A second, harder search of 55 random layers found a packing over 0.1 eV lower for 3 of them, by up to 0.3 eV (16%). It moved their changes of work function, which depend strongly on the packing, by about 0.14 eV (12%) on average, and by up to 1.6 eV."], "members": [{"member": "R = ethyl", "rev-vdW-DF2": -0.98, "r²SCAN+rVV10": -0.99, "optB88-vdW": -0.93, "BEEF-vdW": -0.8}, {"member": "R = butyl", "rev-vdW-DF2": -0.96, "r²SCAN+rVV10": -0.98, "optB88-vdW": -0.91, "BEEF-vdW": -0.78}, {"member": "R = phenyl", "rev-vdW-DF2": -1.77, "r²SCAN+rVV10": -1.81, "optB88-vdW": -1.72, "BEEF-vdW": -1.59}, {"member": "R = octyl", "rev-vdW-DF2": -0.85, "r²SCAN+rVV10": -0.87, "optB88-vdW": -0.79, "BEEF-vdW": -0.67}, {"member": "R = 11-aminoundecyl", "rev-vdW-DF2": -0.31, "r²SCAN+rVV10": -0.33, "optB88-vdW": -0.28, "BEEF-vdW": -0.13}, {"member": "R = undec-10-enyl", "rev-vdW-DF2": -0.59, "r²SCAN+rVV10": -0.59, "optB88-vdW": -0.57, "BEEF-vdW": -0.41}, {"member": "R = undecyl", "rev-vdW-DF2": -0.86, "r²SCAN+rVV10": -0.87, "optB88-vdW": -0.83, "BEEF-vdW": -0.68}, {"member": "R = 12,12,12-trifluorododecyl", "rev-vdW-DF2": 0.68, "r²SCAN+rVV10": 0.67, "optB88-vdW": 0.73, "BEEF-vdW": 0.87}, {"member": "R = biphenyl-4-yl", "rev-vdW-DF2": -1.77, "r²SCAN+rVV10": -1.82, "optB88-vdW": -1.68, "BEEF-vdW": -1.59}, {"member": "R = dodecyl", "rev-vdW-DF2": -0.84, "r²SCAN+rVV10": -0.85, "optB88-vdW": -0.79, "BEEF-vdW": -0.66}, {"member": "R = octadecyl", "rev-vdW-DF2": -0.85, "r²SCAN+rVV10": -0.86, "optB88-vdW": -0.81, "BEEF-vdW": -0.67}], "agreement": {"margin": 0.3, "all methods": {"on_each_member's_sign": {"agree": 10, "disagree": 0, "too_close_to_tell": 1}, "on_each_pair's_order": {"agree": 34, "disagree": 0, "too_close_to_tell": 21}}, "r²SCAN+rVV10 against rev-vdW-DF2": {"on_each_member's_sign": {"agree": 11, "disagree": 0}, "on_each_pair's_order": {"agree": 34, "disagree": 0, "too_close_to_tell": 21}, "mean_difference": -0.0182, "mean_absolute_difference_as_percent_of_the_mean_size": 1.9, "mean_absolute_difference_in_changes_between_members_as_percent_of_their_mean_size": 2.2}, "optB88-vdW against rev-vdW-DF2": {"on_each_member's_sign": {"agree": 10, "disagree": 0, "too_close_to_tell": 1}, "on_each_pair's_order": {"agree": 34, "disagree": 0, "too_close_to_tell": 21}, "mean_difference": 0.0473, "mean_absolute_difference_as_percent_of_the_mean_size": 5.0, "mean_absolute_difference_in_changes_between_members_as_percent_of_their_mean_size": 2.8}, "BEEF-vdW against rev-vdW-DF2": {"on_each_member's_sign": {"agree": 10, "disagree": 0, "too_close_to_tell": 1}, "on_each_pair's_order": {"agree": 34, "disagree": 0, "too_close_to_tell": 21}, "mean_difference": 0.181, "mean_absolute_difference_as_percent_of_the_mean_size": 19.0, "mean_absolute_difference_in_changes_between_members_as_percent_of_their_mean_size": 0.3}}}]}